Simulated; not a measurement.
{"formula": "HgSc(CO3)2", "space_group": "P-1", "property": "elastic stiffness", "method": {"name": "r²SCAN, from the stresses under strains of about 1% with the atoms relaxed, at 0 K", "program": "dft", "known_error": "In our tests of r²SCAN on semiconductors and insulators without moments, the bulk modulus was typically 6% from the measured one (167 crystals), and the shear modulus 4%, mostly too high (57)."}, "notes": ["The constants are the independent ones, in Voigt's notation, with x along a and y in the plane of a and b.", "The first three moduli are a polycrystal's, as Hill's means of Reuss's and Voigt's bounds, and they give the sound speeds and the Debye temperature. The hydrostatic bulk modulus is a single crystal's, in the limit of zero pressure. The minimum conductivity is Cahill's estimate of what vibrations alone would carry in the same solid fully disordered, at high temperature, and isn't the crystal's.", "An elastically stable crystal can still have unstable vibrations.", "The values leave out spin–orbit coupling.", "The remaining notes are on the crystal's structure and ground state.", "The gap in r²SCAN is typically 20 to 30% too narrow, by our tests."], "caution": "Some of these results are doubtful; see the notes after them.", "values": {"bulk_modulus_GPa": 79.6, "shear_modulus_GPa": 33.4, "young_modulus_GPa": 87.8, "poisson_ratio": 0.32, "elastically_stable": true, "elastic_constants_GPa": {"C11": 194, "C12": 65.8, "C13": 66.3, "C22": 206, "C23": 36.1, "C33": 83.6, "C44": 17.3, "C55": 41.2, "C66": 34.1, "C14": 0.7, "C15": 13.7, "C16": 18.5, "C24": -7.9, "C25": 0.9, "C26": 31.5, "C34": -2.7, "C35": -5.1, "C36": 3.5, "C45": 1.3, "C46": 3.4, "C56": -6.7}, "density_g_per_cm3": 4.94, "hydrostatic_bulk_modulus_GPa": 68.0, "bulk_modulus_bounds_GPa": [68.0, 91.1], "shear_modulus_bounds_GPa": [27.2, 39.5], "universal_anisotropy_index": 2.6, "bulk_over_shear_modulus": 2.39, "young_moduli_along_x_y_z_GPa": [121, 153, 56.1], "linear_compressibilities_along_x_y_z_per_TPa": [1.02, 3.83, 9.86], "longitudinal_sound_speed_km_per_s": 5.01, "transverse_sound_speed_km_per_s": 2.6, "mean_sound_speed_km_per_s": 2.91, "debye_temperature_K": 375, "minimum_lattice_thermal_conductivity_W_per_m_K": 1.1}, "structure": {"cell": {"a": 6.165, "b": 6.37, "c": 6.583, "alpha": 74.79, "beta": 88.84, "gamma": 80.32}, "sites": [["Hg", "2i", 0.1175, 0.0887, 0.3479], ["Sc", "2i", 0.3146, 0.3433, 0.7747], ["C", "2i", 0.1992, 0.5942, 0.2893], ["C", "2i", 0.4336, 0.8166, 0.8083], ["O", "2i", 0.0219, 0.627, 0.181], ["O", "2i", 0.238, 0.4331, 0.4565], ["O", "2i", 0.3371, 0.6647, 0.7837], ["O", "2i", 0.3416, 0.0168, 0.7559], ["O", "2i", 0.3413, 0.7225, 0.2322], ["O", "2i", 0.3624, 0.2343, 0.1126]], "relaxed_in": "r²SCAN", "starting_structure": "a guess, made by putting other elements into another crystal's structure, and relaxing or resizing it with learned potentials"}, "ground_state": {"method": "r²SCAN", "program": "dft", "energy_above_hull_meV_per_atom": 0, "magnetic_order": "none"}, "notes_on_the_results": {"notes": ["The crystal is so anisotropic that its polycrystal's shear modulus, and what follows from that, is only a rough guide."]}, "run_times": {"this_property": ["r²SCAN relaxation in a fixed cell for the elastic constants, 13 runs (20 atoms, 90 k-points): from 29 s to 50 s (both of those: 7 steps) on 16 vCPUs (Intel Xeon), summing to 7.8 min."]}}